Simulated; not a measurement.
{"formula": "Ba2Ga2SiO7", "space_group": "P2_1", "property": "surface energy and band edges", "of": {"face": "(0 0 1)", "termination": "O, with Ba at 1.28 Å beneath it as cut"}, "method": {"name": "r²SCAN on a slab", "program": "dft"}, "notes": ["The cut isn't flat, but goes round some atoms.", "The cut breaks 13.2 Ba–O (2.67 to 2.76 Å) and 4.4 Ga–O (1.88 Å) bonds per nm², for the two new faces together.", "The slab is bare and stoichiometric. A learned potential (PET-OMat) chose its cut and starting positions, from which r²SCAN relaxed it.", "The remaining notes are on the crystal's structure and ground state.", "The gap in r²SCAN is typically 20 to 30% too narrow, by our tests."], "caution": "Some of these results are doubtful; see the notes after them.", "structure": {"cell": {"a": 5.602, "b": 8.142, "c": 8.146, "beta": 89.99}, "sites": [["Ba", "2a", 0.0022, 0, 0.0919], ["Ba", "2a", 0.0144, 0.6757, 0.4176], ["Ga", "2a", 0.4751, 0.4773, 0.6082], ["Ga", "2a", 0.4994, 0.3354, 0.2456], ["Si", "2a", 0.4616, 0.1953, 0.8902], ["O", "2a", 0.2064, 0.9796, 0.3869], ["O", "2a", 0.2531, 0.6953, 0.1038], ["O", "2a", 0.3129, 0.6654, 0.6808], ["O", "2a", 0.318, 0.4144, 0.4157], ["O", "2a", 0.3307, 0.2518, 0.0647], ["O", "2a", 0.3386, 0.0158, 0.8441], ["O", "2a", 0.3494, 0.3217, 0.7543]], "relaxed_in": "r²SCAN", "starting_structure": "a guess, made by putting other elements into another crystal's structure, and relaxing or resizing it with learned potentials", "slab": {"atoms": 48, "thickness_A": 16.3, "surface_cell": {"a": 5.6, "b": 8.14, "gamma": 90.0}}}, "values": {"surface_energy_J_per_m2": null, "ionisation_energy_eV": null, "electron_affinity_eV": null}, "ground_state": {"method": "r²SCAN", "program": "dft", "energy_above_hull_meV_per_atom": 0, "magnetic_order": "none"}, "notes_on_the_results": {"notes": ["Those differ slightly, which adds to the error of any difference between the runs, and can by itself fail a check.", "More than 3.5 Å below the face, neighbouring atoms move 0.7 Å against each other as the slab relaxes, so it may no longer be a piece of this crystal. So its figures are unreliable, and none is given as a value."], "on_the_method": {"known_error": "None applies, since it gives no value."}}, "run_times": {"this_property": ["The learned potential PET-OMat, first guess at the structure, which DFT may not use (24 atoms): 15 s on 4 vCPUs (AMD EPYC).", "The learned potential PET-OMat, screening and relaxations of candidate slabs, 4 runs (at most 128 atoms): from 3.6 min (1 face) to 16 min (14 faces) on 16 vCPUs (AMD EPYC), summing to 29 min.", "r²SCAN relaxation in a fixed cell, 9 runs (cell with vacuum): from 24 s (48 atoms, 6 k-points, 7 steps) to 3.1 min (144 atoms, 4 k-points, 10 steps) on 16 vCPUs (AMD EPYC), summing to 8.0 min.", "r²SCAN single point, 10 runs: from 20 s (48 atoms, 9 k-points, cell with vacuum) to 99 s (144 atoms, 6 k-points, cell with vacuum) on 16 vCPUs (AMD EPYC), summing to 6.9 min.", "r²SCAN single point, 7 runs: from 23 s (24 atoms, 36 k-points) to 52 s (48 atoms, 4 k-points, cell with vacuum) on 4 vCPUs (AMD EPYC), summing to 4.2 min.", "r²SCAN single point with band energies, 4 runs (cell with vacuum): from 68 s (72 atoms, 9 k-points, bands at 16 k-points) to 5.4 min (144 atoms, 6 k-points, bands at 14 k-points) on 16 vCPUs (AMD EPYC), summing to 9.2 min.", "r²SCAN single point with band energies, 2 runs (24 atoms, bands at 1 k-point): 14 s (16 k-points) and 17 s (24 k-points) on 4 vCPUs (AMD EPYC).", "HSE06 single point, 4 runs: from 26 s (24 atoms, 16 k-points) to 70 s (48 atoms, 6 k-points, cell with vacuum) on 16 vCPUs (AMD EPYC), summing to 3.6 min.", "r²SCAN single point, 2 runs (72 atoms, cell with vacuum): 2.9 min (12 k-points) and 17 min (70 k-points) on 16 vCPUs (AMD EPYC).", "Together these used 21 vCPU-hours.", "These runs were for 6 cuts of its faces together."]}}